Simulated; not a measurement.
{"formula": "FrGaSe2", "space_group": "C2/c", "property": "effective masses", "method": {"name": "r²SCAN+rVV10 without spin–orbit coupling or phonons, as the bare bands' conductivity masses, averaged over each edge's carriers at 300 K", "program": "The DFT code and BoltzTraP2 26.3.1", "known_error": "In our tests against HSE06 with spin–orbit coupling, r²SCAN's mean masses were 8% off for the electrons of 12 semiconductors and 13% off for the holes of nine, which were mostly too light."}, "notes": ["A carrier's mass is the harmonic mean over directions.", "The distance to the next band is the least at one k-point, among the states within 0.1 eV of the edge.", "Spin–orbit coupling on its heavy atoms can change the masses markedly.", "Coordinates of k are in the reciprocal axes of the conventional cell.", "The remaining notes are on the crystal's structure and ground state.", "Nearly all the compounds of Fr from which the hull is built are copies of like elements' compounds, so a missing competing phase is likelier than usual.", "The gap in r²SCAN+rVV10 is typically 20 to 30% too narrow, by our tests."], "caution": "Some of these results are doubtful; see the notes after them.", "structure": {"cell": {"a": 7.618, "b": 12.754, "c": 6.197, "beta": 113.83}, "sites": [["Fr", "4e", 0, 0.1417, 0.25], ["Ga", "4e", 0, 0.5022, 0.25], ["Se", "8f", 0.1845, 0.3952, 0.0954]], "relaxed_in": "r²SCAN+rVV10", "starting_structure": "a guess, made by putting other elements into another crystal's structure, with its cell estimated from like compounds, by learned potentials and a fit to DFT's volumes"}, "values": {"electron_mass_mₑ": 0.62, "electron_masses_by_direction_mₑ": {"at 8° from the normal to the ab plane": 0.36, "at 8° from a": 0.56, "along b": 3.4}, "electron_density_of_states_mass_mₑ": 1.8, "effective_density_of_conduction_states_at_300_K_per_cm3": 5.8e+19, "conduction_bottom_at": "Γ", "distance_to_the_next_conduction_band_eV": 0.29, "hole_mass_mₑ": 2.2, "hole_masses_by_direction_mₑ": {"at 21° from [101]": 1.4, "at 8° from [10−1]": 1.6, "along b": 17}, "hole_density_of_states_mass_mₑ": 3.6, "effective_density_of_valence_states_at_300_K_per_cm3": 1.7e+20, "valence_top_at": "near k = (0, 0.5, 0)", "distance_to_the_next_valence_band_eV": 0.08}, "ground_state": {"method": "r²SCAN+rVV10", "program": "dft", "energy_above_hull_meV_per_atom": 0, "magnetic_order": "none"}, "notes_on_the_results": {"notes": ["With spin–orbit coupling the conduction bottom is at a point near k = (0.69, 0, −0.36), so the electrons' masses may differ from these."]}, "run_times": {"this_property": ["r²SCAN+rVV10 single point with band energies, 5 runs (8 atoms, 36 k-points): from 12 s (bands at 260 k-points) to 48 s (bands at 320 k-points) on 16 vCPUs, summing to 1.9 min.", "r²SCAN+rVV10 single point with band energies, 2 runs (8 atoms, 36 k-points): 28 s (bands at 18 k-points) and 29 s (bands at 1 k-point) on 4 vCPUs (Intel Xeon).", "BoltzTraP2, band interpolation and Boltzmann transport (8 atoms, 5 bands, 608 irreducible k-points): 43 s on 4 vCPUs (AMD EPYC).", "Together these used 37 vCPU-minutes."]}}